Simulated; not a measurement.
{"material": "R3m Sb₂TeSe₂(0001) on R-3m B(01-12)", "family": "junctions of semiconductors and insulators", "design": {"substrate": "B", "film": "Sb2TeSe2", "fit": 1}, "method": "One abrupt interface between two stoichiometric slabs in vacuum, at 0 K, with the film strained to the substrate. Indices are on the axes of each space group's standard setting. Each crystal was relaxed beforehand in r²SCAN+rVV10 in VASP. The learned potential PET-MAD ranked its faces and endings, and with D3 chose the arrangement, and but for magnetic metals and some other magnets set the film's thinning and inner displacements and each slab's far face, which DFT holds as they are. r²SCAN+rVV10 in our DFT code (PAW, 480 eV, dipole correction) relaxed up to 6 Å on each side of the interface, and the same atoms of each slab alone, for up to three pairs of endings. The values are those of the pair with the highest work of separation less the cost of its two cuts, which is the potential's less what the bare slabs gain in DFT. Band edges are those of the unstrained bulk crystals in HSE06, plus any spin–orbit shift, lined up by the atoms' potentials in each slab's middle, and followed to the interface along any field there. The spin–orbit shifts of Sb₂TeSe₂ are HSE06's own, on that build. They're how far the whole zone's edges move, against the mean potential, when the coupling is turned on. A bare slab's levels follow its field only until a band edge reaches the Fermi level, but the dipole follows it all the way, as the joined cell's levels do.", "check_against_measurements": {"summary": "The valence offsets were compared with published measurements on 103 pairs, whatever face was measured, and the conduction offsets on 40, many of them derived from measured gaps. They were 0.91 and 0.93 eV off (root mean square). Half of the valence offsets were within 0.38 eV, but 19 missed by over 1 eV, and the worst by 3.9 eV. Sorted afterwards, those with a face that is said to be made neutral by a partly filled plane, or with a warning of a field, did no better than predicting no change, and those with a gap of over 6 eV were about 1.2 eV off. The work and the dipole are unchecked. About a fifth of the library was added after this comparison: most of its magnets, ordered alloys and semimetals, every crystal of over 24 atoms, and those with Pr, Nd or a noble gas.", "properties": {"valence offset": {"bar": "missed, with a mean error in a change of 0.92 eV, against a bar of 0.35 and 1.76 for predicting no change", "least_change_taken_as_resolved": "0.95 eV"}, "conduction offset": {"bar": "missed, with a mean error in a change of 0.70 eV, against a bar of 0.35 and 1.42 for predicting no change", "least_change_taken_as_resolved": "0.95 eV"}}}, "known_limit": "Our DFT code often warns that a k-mesh, which is shifted off Γ, lacks the crystal's symmetry. For 107 bulk crystals with that warning, the HSE06 gaps were within 0.1 eV of VASP's. Its effect on the slabs is untested.", "warnings": ["Nothing tests how far the two crystals would react in time, or whether this interface could be grown. Other faces, endings or oxygen contents can give very different values."], "caution": "Some of these results are doubtful; see the notes after them.", "substrate": {"formula": "B", "space_group": "R-3m", "lattice_lengths_A": [4.896, 4.896, 12.508], "face": "(01-12)", "cells_in_the_ending": 1, "outer_planes_before_relaxing": "B, B₂ at 0.4 Å, B₂ at 1.0 Å, B₂ at 1.6 Å", "hse06_gap_eV": 2.05, "r2scan_rvv10_gap_without_spin_orbit_coupling_eV": 1.59, "spin_orbit_coupling_included": false, "bare_ionisation_energy_eV": 5.42, "bare_electron_affinity_eV": 3.37}, "film": {"formula": "Sb2TeSe2", "space_group": "R3m", "lattice_lengths_A": [4.113, 4.113, 29.757], "face": "(0001)", "cells_in_the_ending": 1, "outer_planes_before_relaxing": "Te, Sb at 1.8 Å", "on_the_relaxed_bare_face": "each element's outermost atom lies at a depth of 0.0 Å for Te, 1.8 Å for Sb and 3.6 Å for Se", "note": "The lattice lengths are the unstrained crystal's, and the bare levels the strained film's.", "hse06_gap_eV": 0.33, "r2scan_rvv10_gap_without_spin_orbit_coupling_eV": 0.57, "spin_orbit_coupling_included": true, "bare_ionisation_energy_eV": 4.87, "bare_electron_affinity_eV": 4.54}, "fit": "5 cells of Sb₂TeSe₂(0001) on 3 of B(01-12), with [10-10] along [20-2-1], in 74.0 Å² and 255 atoms; the film is strained by +2.9% and −1.9% in the plane and −0.2% along its normal", "values": {"valence_offset_eV": 0.21, "conduction_offset_eV": -1.51, "work_of_separation_J_per_m2": 2.25, "shortest_distance_across_A": 2.24, "interface_dipole_eV": -0.28, "alignment": "straddling (type I), with the lower conduction edge in Sb₂TeSe₂ and the higher valence edge in Sb₂TeSe₂"}, "standard_errors": {}, "definitions": {"valence_offset_eV": "The film's valence edge less the substrate's.", "conduction_offset_eV": "The film's conduction edge less the substrate's.", "work_of_separation_J_per_m2": "The energy to part the interface into two relaxed slabs, with the film still strained.", "shortest_distance_across_A": "The shortest distance between an atom of the substrate and one of the film.", "interface_dipole_eV": "How far joining raises the film's levels against the substrate's, from where a common vacuum level puts them."}, "search": ["the learned potential PET-MAD, with D3's dispersion, relaxed 32 placings, and has a work of separation of 2.66 J/m² for this one", "B ends, before relaxing and in one cell of its face, in B, B₂ at 0.4 Å, B₂ at 1.0 Å, B₂ at 1.6 Å", "Sb₂TeSe₂ ends, before relaxing and in one cell of its face, in Te, Sb at 1.8 Å"], "other_endings": [], "bonding": "shortest distance across 2.24 Å (Te–B, the film's atom first); contacts within 1.17 times their covalent radii and 0.7 Å of both atoms' shortest: Te–B 10.8 per nm² at 2.24–2.31 Å, Sb–B 1.4 per nm² at 2.30 Å", "structure": {"cell_A": [[4.896, 5.037, 0.0], [-9.792, 5.037, 0.0], [0.0, 0.0, 60.48]], "symbols": "B B B B B B B B B B B B B B B B B B B B B B B B B B B B B B B B B B B B B B B B B B B B B B B B B B B B B B B B B B B B B B B B B B B B B B B B B B B B B B B B B B B B B B B B B B B B B B B B B B B B B B B B B B B B B B B B B B B B B B B B B B B B B B B B B B B B B B B B B B B B B B B B B B B B B B B B B B B B B B B B B B B B B B B B B B B B B B B B B B B B Se Sb Se Sb Te Se Sb Se Sb Te Se Sb Se Sb Te Se Sb Se Sb Te Se Sb Se Sb Te Se Sb Se Sb Te Se Sb Se Sb Te Se Sb Se Sb Te Se Sb Se Sb Te Se Sb Se Sb Te Se Sb Se Sb Te Se Sb Se Sb Te Se Sb Se Sb Te Se Sb Se Sb Te Se Sb Se Sb Te", "substrate_atoms": 180, "positions_from_the_learned_potential_A": [[-2.45, 7.47, 7.39], [-6.53, 3.79, 7.74], [-3.26, 8.83, 7.74], [-0.88, 7.37, 8.29], [-4.01, 7.36, 8.29], [-2.45, 6.41, 8.73], [-7.34, 4.8, 8.85], [-3.91, 8.87, 9.34], [-5.88, 3.83, 9.33], [-3.31, 7.3, 9.96], [-1.58, 7.31, 9.96], [-2.45, 8.81, 10.34], [-4.9, 4.81, 10.72], [-4.02, 6.32, 11.11], [-0.87, 6.32, 11.11], [-8.35, 4.74, 11.76], [-6.34, 4.74, 11.76], [-4.9, 8.8, 12.21], [-0.0, 7.14, 12.35], [-1.44, 6.17, 12.79], [-3.45, 6.17, 12.79], [-5.77, 4.61, 13.45], [-8.92, 4.61, 13.45], [-0.0, 6.14, 13.83], [-2.45, 7.15, 14.24], [-6.47, 3.64, 14.61], [-3.32, 8.68, 14.61], [-1.0, 7.12, 15.27], [-3.89, 7.12, 15.27], [-2.45, 6.15, 15.72], [-7.34, 4.49, 15.86], [-3.89, 8.55, 16.3], [-5.9, 3.52, 16.3], [-3.32, 6.99, 16.96], [-1.58, 6.99, 16.96], [-2.45, 8.52, 17.34], [-4.9, 4.49, 17.74], [-4.03, 6.02, 18.12], [-0.87, 6.02, 18.12], [-8.35, 4.46, 18.78], [-6.34, 4.46, 18.78], [-4.9, 8.52, 19.22], [-0.0, 6.87, 19.36], [-1.44, 5.9, 19.8], [-3.46, 5.9, 19.8], [-5.77, 4.32, 20.46], [-4.03, 9.36, 20.45], [0.0, 5.83, 20.85], [-2.44, 6.84, 21.21], [-1.59, 8.37, 21.6], [-3.31, 8.36, 21.59], [-1.02, 6.81, 22.24], [-3.87, 6.8, 22.23], [-2.44, 5.82, 22.73], [-7.35, 4.17, 22.87], [-3.99, 8.27, 23.25], [-5.82, 3.24, 23.26], [-3.34, 6.75, 23.93], [-1.56, 6.75, 23.93], [-2.47, 8.22, 24.34], [-7.34, 7.47, 7.39], [3.26, 3.79, 7.74], [1.64, 3.79, 7.74], [-5.78, 7.37, 8.29], [0.88, 2.33, 8.29], [-7.34, 6.41, 8.73], [2.45, 4.8, 8.85], [0.98, 3.83, 9.34], [-5.88, 8.87, 9.33], [1.58, 2.27, 9.96], [-6.48, 7.31, 9.96], [2.45, 3.78, 10.34], [-4.9, 9.85, 10.72], [0.87, 1.28, 11.11], [-5.77, 6.32, 11.11], [1.44, 4.74, 11.76], [3.45, 4.74, 11.76], [0.0, 3.77, 12.21], [-4.9, 7.14, 12.35], [-6.34, 6.17, 12.79], [-8.35, 6.17, 12.79], [4.03, 4.61, 13.45], [0.87, 4.61, 13.45], [-4.9, 6.14, 13.83], [-7.34, 7.15, 14.24], [3.32, 3.64, 14.61], [1.58, 3.64, 14.61], [-5.9, 7.12, 15.27], [1.0, 2.08, 15.27], [-7.34, 6.15, 15.72], [2.45, 4.49, 15.86], [1.0, 3.52, 16.3], [-5.9, 8.55, 16.3], [1.58, 1.95, 16.96], [-6.47, 6.99, 16.96], [2.45, 3.48, 17.34], [-4.9, 9.53, 17.74], [0.87, 0.98, 18.12], [-5.77, 6.02, 18.12], [1.44, 4.46, 18.78], [3.45, 4.46, 18.78], [0.0, 3.49, 19.22], [-4.9, 6.87, 19.36], [-6.33, 5.9, 19.8], [-8.36, 5.9, 19.8], [4.02, 4.32, 20.46], [0.87, 4.32, 20.46], [-4.89, 5.83, 20.84], [-7.34, 6.84, 21.2], [-6.48, 8.36, 21.6], [1.59, 3.33, 21.59], [-5.91, 6.8, 22.22], [1.02, 1.76, 22.22], [-7.34, 5.81, 22.72], [2.45, 4.18, 22.86], [0.91, 3.23, 23.24], [-5.8, 8.27, 23.24], [1.56, 1.71, 23.9], [-6.45, 6.73, 23.91], [2.45, 3.17, 24.3], [-2.45, 2.43, 7.39], [-1.64, 3.79, 7.74], [-3.26, 3.79, 7.74], [-0.88, 2.33, 8.29], [-4.01, 2.33, 8.29], [-2.45, 1.38, 8.73], [-2.45, 4.8, 8.85], [-3.91, 3.83, 9.34], [-0.98, 3.83, 9.33], [-3.31, 2.27, 9.96], [-1.58, 2.27, 9.96], [-2.45, 3.78, 10.34], [-0.0, 4.81, 10.72], [0.87, 6.32, 11.11], [-0.87, 1.28, 11.11], [-3.45, 4.74, 11.76], [-1.44, 4.74, 11.76], [-4.9, 3.77, 12.21], [-0.0, 2.11, 12.35], [-1.44, 1.14, 12.79], [1.44, 6.17, 12.79], [-0.87, 4.61, 13.45], [-4.03, 4.61, 13.45], [-0.0, 1.1, 13.83], [-2.45, 2.11, 14.24], [-1.58, 3.64, 14.61], [-3.32, 3.64, 14.61], [-1.0, 2.08, 15.27], [-3.89, 2.08, 15.27], [2.45, 6.15, 15.72], [-2.45, 4.49, 15.86], [-3.89, 3.52, 16.3], [-1.0, 3.52, 16.3], [-3.32, 1.95, 16.96], [-1.58, 1.95, 16.96], [-2.45, 3.48, 17.34], [-0.0, 4.49, 17.74], [0.87, 6.02, 18.12], [-0.87, 0.98, 18.12], [-3.45, 4.46, 18.78], [-1.44, 4.46, 18.78], [-4.9, 3.49, 19.22], [-0.0, 1.83, 19.36], [-1.44, 0.86, 19.8], [1.44, 5.9, 19.8], [-0.87, 4.32, 20.46], [-4.02, 4.32, 20.46], [-0.0, 0.79, 20.84], [-2.45, 1.81, 21.21], [-1.59, 3.33, 21.6], [-3.31, 3.34, 21.61], [-1.02, 1.77, 22.23], [1.02, 6.81, 22.24], [2.44, 5.82, 22.73], [-2.44, 4.19, 22.88], [-3.98, 3.24, 23.26], [-0.9, 3.24, 23.25], [-3.34, 1.72, 23.94], [-1.55, 1.71, 23.91], [-2.42, 3.18, 24.33], [-6.99, 6.39, 53.09], [-6.33, 4.05, 51.6], [-4.69, 5.79, 49.78], [-6.97, 6.51, 47.94], [-5.33, 8.22, 46.18], [-4.68, 5.78, 43.18], [-6.97, 6.46, 41.68], [-5.33, 8.17, 39.88], [-4.68, 5.84, 38.04], [-6.96, 6.54, 36.28], [-5.33, 8.14, 33.28], [-4.68, 5.79, 31.78], [-7.04, 6.55, 30.17], [-1.61, 6.67, 27.85], [-4.9, 5.74, 25.22], [-4.05, 3.37, 53.09], [1.5, 6.07, 51.6], [-1.76, 2.76, 49.78], [-4.03, 3.49, 47.94], [-2.39, 5.2, 46.18], [-1.74, 2.76, 43.18], [-4.03, 3.44, 41.68], [-2.39, 5.15, 39.88], [-1.74, 2.82, 38.04], [-4.02, 3.52, 36.28], [-2.4, 5.11, 33.28], [-1.74, 2.77, 31.78], [-3.96, 3.45, 30.01], [0.09, 2.39, 27.59], [-2.37, 3.65, 26.56], [-3.07, 7.4, 53.09], [-2.41, 5.06, 51.6], [-0.78, 6.79, 49.78], [-3.05, 7.52, 47.94], [-6.31, 4.19, 46.18], [-0.76, 6.79, 43.18], [-3.05, 7.47, 41.68], [-6.31, 4.14, 39.88], [-0.76, 6.85, 38.04], [-3.04, 7.55, 36.28], [-6.31, 4.11, 33.28], [-0.76, 6.8, 31.78], [-2.94, 7.54, 30.09], [1.4, 6.32, 28.63], [-0.01, 5.82, 25.24], [3.78, 5.39, 53.09], [-5.35, 8.08, 51.6], [-8.61, 4.78, 49.78], [3.81, 5.51, 47.94], [0.55, 2.17, 46.18], [-8.6, 4.78, 43.18], [3.81, 5.45, 41.68], [0.54, 2.13, 39.88], [-8.6, 4.83, 38.04], [3.81, 5.53, 36.28], [0.54, 2.09, 33.28], [-8.6, 4.78, 31.78], [3.73, 5.55, 29.95], [-7.48, 3.93, 26.5], [0.01, 0.75, 25.21], [-0.13, 4.38, 53.09], [0.52, 2.04, 51.6], [2.16, 3.77, 49.78], [-0.11, 4.5, 47.94], [1.52, 6.2, 46.18], [2.17, 3.77, 43.18], [-0.11, 4.45, 41.68], [1.52, 6.16, 39.88], [2.17, 3.83, 38.04], [-0.11, 4.52, 36.28], [1.52, 6.12, 33.28], [2.17, 3.77, 31.78], [-0.05, 4.47, 30.01], [-4.92, 7.47, 27.49], [2.46, 3.79, 26.44]], "relaxed_positions_A": [[-2.45, 7.47, 7.39], [-6.53, 3.79, 7.74], [-3.26, 8.83, 7.74], [-0.88, 7.37, 8.29], [-4.01, 7.36, 8.29], [-2.45, 6.41, 8.73], [-7.34, 4.8, 8.85], [-3.91, 8.87, 9.34], [-5.88, 3.83, 9.33], [-3.31, 7.3, 9.96], [-1.58, 7.31, 9.96], [-2.45, 8.81, 10.34], [-4.9, 4.81, 10.72], [-4.02, 6.32, 11.11], [-0.87, 6.32, 11.11], [-8.35, 4.74, 11.76], [-6.34, 4.74, 11.76], [-4.9, 8.8, 12.21], [0.0, 7.14, 12.35], [-1.44, 6.17, 12.79], [-3.45, 6.17, 12.79], [-5.77, 4.61, 13.45], [-8.92, 4.61, 13.45], [0.0, 6.14, 13.83], [-2.45, 7.15, 14.24], [-6.47, 3.64, 14.61], [-3.32, 8.68, 14.61], [-1.0, 7.12, 15.27], [-3.89, 7.12, 15.27], [-2.45, 6.15, 15.72], [-7.34, 4.49, 15.86], [-3.89, 8.55, 16.3], [-5.9, 3.52, 16.3], [-3.32, 6.99, 16.96], [-1.58, 6.99, 16.96], [-2.45, 8.52, 17.34], [-4.9, 4.49, 17.74], [-4.03, 6.02, 18.12], [-0.87, 6.02, 18.12], [-8.35, 4.46, 18.78], [-6.34, 4.46, 18.78], [-4.9, 8.52, 19.22], [0.0, 6.87, 19.36], [-1.44, 5.89, 19.82], [-3.45, 5.89, 19.81], [-5.77, 4.33, 20.47], [-4.03, 9.37, 20.47], [-0.0, 5.86, 20.85], [-2.44, 6.87, 21.25], [-1.59, 8.41, 21.63], [-3.31, 8.4, 21.62], [-1.01, 6.85, 22.27], [-3.88, 6.84, 22.26], [-2.44, 5.88, 22.76], [-7.36, 4.21, 22.9], [-3.99, 8.31, 23.28], [-5.82, 3.29, 23.3], [-3.34, 6.79, 23.96], [-1.56, 6.8, 23.97], [-2.48, 8.27, 24.37], [-7.34, 7.47, 7.39], [3.26, 3.79, 7.74], [1.64, 3.79, 7.74], [-5.78, 7.37, 8.29], [0.88, 2.33, 8.29], [-7.34, 6.41, 8.73], [2.45, 4.8, 8.85], [0.98, 3.83, 9.34], [-5.88, 8.87, 9.33], [1.58, 2.27, 9.96], [-6.48, 7.31, 9.96], [2.45, 3.78, 10.34], [-4.9, 9.85, 10.72], [0.87, 1.28, 11.11], [-5.77, 6.32, 11.11], [1.44, 4.74, 11.76], [3.45, 4.74, 11.76], [0.0, 3.77, 12.21], [-4.9, 7.14, 12.35], [-6.34, 6.17, 12.79], [-8.35, 6.17, 12.79], [4.03, 4.61, 13.45], [0.87, 4.61, 13.45], [-4.9, 6.14, 13.83], [-7.34, 7.15, 14.24], [3.32, 3.64, 14.61], [1.58, 3.64, 14.61], [-5.9, 7.12, 15.27], [1.0, 2.08, 15.27], [-7.34, 6.15, 15.72], [2.45, 4.49, 15.86], [1.0, 3.52, 16.3], [-5.9, 8.55, 16.3], [1.58, 1.95, 16.96], [-6.47, 6.99, 16.96], [2.45, 3.48, 17.34], [-4.9, 9.53, 17.74], [0.87, 0.98, 18.12], [-5.77, 6.02, 18.12], [1.44, 4.46, 18.78], [3.45, 4.46, 18.78], [0.0, 3.49, 19.22], [-4.9, 6.87, 19.36], [-6.34, 5.89, 19.82], [-8.35, 5.89, 19.82], [4.02, 4.33, 20.47], [0.87, 4.33, 20.47], [-4.89, 5.85, 20.84], [-7.34, 6.87, 21.24], [-6.48, 8.4, 21.62], [1.59, 3.37, 21.62], [-5.91, 6.84, 22.25], [1.01, 1.8, 22.25], [-7.35, 5.86, 22.75], [2.45, 4.22, 22.89], [0.91, 3.28, 23.27], [-5.81, 8.31, 23.28], [1.56, 1.76, 23.94], [-6.46, 6.78, 23.95], [2.45, 3.22, 24.32], [-2.45, 2.43, 7.39], [-1.64, 3.79, 7.74], [-3.26, 3.79, 7.74], [-0.88, 2.33, 8.29], [-4.01, 2.33, 8.29], [-2.45, 1.38, 8.73], [-2.45, 4.8, 8.85], [-3.91, 3.83, 9.34], [-0.98, 3.83, 9.33], [-3.31, 2.27, 9.96], [-1.58, 2.27, 9.96], [-2.45, 3.78, 10.34], [-0.0, 4.81, 10.72], [0.87, 6.32, 11.11], [-0.87, 1.28, 11.11], [-3.45, 4.74, 11.76], [-1.44, 4.74, 11.76], [-4.9, 3.77, 12.21], [0.0, 2.11, 12.35], [-1.44, 1.14, 12.79], [1.44, 6.17, 12.79], [-0.87, 4.61, 13.45], [-4.03, 4.61, 13.45], [0.0, 1.1, 13.83], [-2.45, 2.11, 14.24], [-1.58, 3.64, 14.61], [-3.32, 3.64, 14.61], [-1.0, 2.08, 15.27], [-3.89, 2.08, 15.27], [2.45, 6.15, 15.72], [-2.45, 4.49, 15.86], [-3.89, 3.52, 16.3], [-1.0, 3.52, 16.3], [-3.32, 1.95, 16.96], [-1.58, 1.95, 16.96], [-2.45, 3.48, 17.34], [0.0, 4.49, 17.74], [0.87, 6.02, 18.12], [-0.87, 0.98, 18.12], [-3.45, 4.46, 18.78], [-1.44, 4.46, 18.78], [-4.9, 3.49, 19.22], [0.0, 1.83, 19.36], [-1.44, 0.86, 19.82], [1.44, 5.9, 19.82], [-0.87, 4.33, 20.47], [-4.02, 4.33, 20.47], [-0.0, 0.82, 20.84], [-2.46, 1.84, 21.26], [-1.59, 3.37, 21.62], [-3.31, 3.38, 21.63], [-1.02, 1.81, 22.26], [1.01, 6.86, 22.28], [2.44, 5.88, 22.77], [-2.44, 4.23, 22.9], [-3.98, 3.3, 23.3], [-0.9, 3.29, 23.28], [-3.34, 1.79, 23.98], [-1.56, 1.77, 23.95], [-2.41, 3.25, 24.36], [-6.96, 6.34, 53.17], [-6.31, 4.0, 51.68], [-4.67, 5.74, 49.86], [-6.94, 6.46, 48.02], [-5.31, 8.17, 46.26], [-4.66, 5.73, 43.26], [-6.94, 6.41, 41.77], [-5.31, 8.12, 39.97], [-4.66, 5.79, 38.12], [-6.94, 6.49, 36.36], [-5.31, 8.08, 33.36], [-4.66, 5.74, 31.87], [-7.02, 6.5, 30.23], [-1.43, 6.8, 27.86], [-4.91, 5.79, 25.29], [-4.03, 3.32, 53.17], [1.53, 6.02, 51.68], [-1.73, 2.71, 49.86], [-4.0, 3.44, 48.02], [-2.37, 5.15, 46.26], [-1.72, 2.71, 43.26], [-4.0, 3.39, 41.77], [-2.37, 5.1, 39.97], [-1.72, 2.77, 38.12], [-4.0, 3.47, 36.36], [-2.37, 5.06, 33.36], [-1.72, 2.72, 31.87], [-3.92, 3.42, 30.08], [0.09, 2.45, 27.66], [-2.36, 3.73, 26.62], [-3.05, 7.35, 53.17], [-2.39, 5.01, 51.68], [-0.75, 6.74, 49.86], [-3.03, 7.47, 48.02], [-6.29, 4.14, 46.26], [-0.74, 6.74, 43.26], [-3.02, 7.42, 41.77], [-6.29, 4.09, 39.97], [-0.74, 6.8, 38.12], [-3.02, 7.5, 36.36], [-6.29, 4.05, 33.36], [-0.74, 6.75, 31.87], [-2.97, 7.48, 30.09], [1.49, 6.27, 28.77], [0.01, 5.88, 25.28], [3.81, 5.34, 53.17], [-5.33, 8.03, 51.68], [-8.59, 4.73, 49.86], [3.83, 5.45, 48.02], [0.57, 2.12, 46.26], [-8.57, 4.73, 43.26], [3.83, 5.4, 41.77], [0.57, 2.08, 39.97], [-8.57, 4.78, 38.12], [3.83, 5.48, 36.36], [0.56, 2.04, 33.36], [-8.57, 4.73, 31.87], [3.79, 5.51, 29.94], [-7.54, 3.93, 26.56], [-0.01, 0.82, 25.26], [-0.11, 4.33, 53.17], [0.55, 1.99, 51.68], [2.18, 3.72, 49.86], [-0.09, 4.45, 48.02], [1.55, 6.15, 46.26], [2.2, 3.72, 43.26], [-0.09, 4.4, 41.77], [1.55, 6.11, 39.97], [2.2, 3.78, 38.12], [-0.08, 4.47, 36.36], [1.54, 6.07, 33.36], [2.2, 3.72, 31.87], [-0.03, 4.47, 30.06], [-4.97, 7.5, 27.62], [2.47, 3.85, 26.48]], "largest_force_eV_per_A": 0.058}, "notes_on_the_results": {"warnings": ["The slab of Sb₂TeSe₂ carries a field, by which its levels are put 0.13 eV lower at the interface than in its middle. The values are less sure for that.", "In the slab of Sb₂TeSe₂, the elements' potentials have shifted from the bulk's by amounts that differ by 0.27 eV, and their mean places its edges.", "Alone, the slab of Sb₂TeSe₂ has states deep in its gap, as a face that isn't fully reconstructed does. Its bare levels, the dipole and the work may therefore be far from a real surface's, and so may the line-up where the crystals hardly bond.", "Spin–orbit coupling may close or invert Sb₂TeSe₂'s gap, so its edges may be out by a few tenths of an eV.", "The joined cell has next to no gap in r²SCAN, so the offsets depend on how the states there are filled.", "The joined cell has rearranged, moving an atom of Sb in Sb₂TeSe₂ by 2.1 Å, and another search could end elsewhere.", "The crystals have begun to react or mix, and the values include that. These atoms have lost at least half of their shortest bonds to their own crystal, and are bonded to the other: 1 Sb of Sb₂TeSe₂ (from Se to B).", "The comparison with measurements had no search of the whole zone, and took every spin–orbit shift from r²SCAN, so it doesn't test how the edges of Sb₂TeSe₂ are found here."]}, "run_times": ["structure search with the learned potential PET-MAD and D3 (255 atoms): 635 s on 16 vCPUs (AMD EPYC).", "r²SCAN+rVV10 potentials and edges of a bulk crystal in our DFT code, 2 runs (5 to 12 atoms): 4 to 6 s each on 16 vCPUs (AMD EPYC).", "HSE06 band edges of a bulk crystal in our DFT code, 2 runs (5 to 12 atoms): 7 to 21 s each on 16 vCPUs (Intel Xeon).", "r²SCAN+rVV10 relaxation of a slab in our DFT code, 3 runs (75 to 255 atoms): 118 to 1,834 s each on 16 vCPUs (Intel Xeon).", "r²SCAN+rVV10 single point of a slab in our DFT code, 3 runs (75 to 255 atoms): 60 to 532 s each on 16 vCPUs (Intel Xeon).", "HSE06 band edges of B, at listed points and over the zone, in our DFT code (12 atoms): 10 s on 16 vCPUs (AMD EPYC).", "HSE06 band edges of Sb₂TeSe₂, at listed points and over the zone, in our DFT code (5 atoms): 22 s on 16 vCPUs (Intel Xeon).", "HSE06 band edges of Sb₂TeSe₂ over the zone, without and with spin–orbit coupling, each started from r²SCAN, in our DFT code (5 atoms): 251 s on 16 vCPUs (Intel Xeon)."]}